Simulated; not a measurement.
{"material": "a (111) superlattice of perovskite SrTiO₃ and SrZrO₃, with 1 and 3 planes of cations in turn, stress-free", "wanted": "its energy against competing phases", "series": ["a (111) superlattice of perovskite SrTiO₃ and another oxide, with 1 and 3 planes of cations in turn, stress-free: that oxide changes", "a (111) superlattice of perovskite SrTiO₃ and SrZrO₃, stress-free: the number of planes of each changes", "a (hkl) superlattice of perovskite SrTiO₃ and SrZrO₃, with 1 and 3 planes of cations in turn, stress-free: the layers' plane changes"], "method": "Plane-wave PAW DFT in VASP 6.6.1 (a patched build, r10), at 0 K and without spin, in a neutral periodic cell, Sr₈Ti₂Zr₆O₂₄. It has a cutoff of 600 eV, mostly the GW potentials, a correction for Pulay stress, and 8 k-points, moved a quarter of a step off Γ. The learned potential PET-MAD searched for distortions from 34 shaken starts, and PBEsol relaxed its lowest 3 minima and went on from the lowest. Each functional relaxed the atoms and the lattice itself, and went on downhill wherever a vibration at Γ was unstable, alone or with a strain, whose stiffness was taken from the learned potential. So only distortions with this cell's period were tried. Each other phase has its own search and relaxations, in a cell and on a k-mesh of its own. HSE06's energies are for the r²SCAN+rVV10 structures, as PBEsol's on a fine k-mesh plus the hybrid's change from it on a coarse one.", "definitions": "A formula unit is that of the undoped host, SrTiO₃, with its share of any added or missing atoms. Energies have no zero-point or thermal part, and no surfaces. A cell's framework is the bonds of the cations on Ti's sites, up to 1.3 times each one's mean length. The cell counts as its phase while it keeps most of the ideal framework's bonds, gains few others, and keeps roughly its shape, so it may be tilted, distorted, or rebuilt around a dopant. Coordinations are Hoppe's effective ones. Other compounds of these elements, which weren't tried, may lie lower.", "known_errors": ["These energies have no check against measurements for such oxides.", "No superlattice has a check against measurements.", "In four cases, finer k-meshes moved these energies by up to 1.5 meV per formula unit (6% of that difference), and HSE06's by up to 4 meV (1% of that one).", "The learned potential slightly favours polar forms. Of the first 135 cells that were searched again from another seed, two ended lower, by 1 and 4 meV per formula unit. "], "a_formula_unit_could_split_into": {"perovskite SrTiO₃": 0.25, "perovskite SrZrO₃": 0.75}, "its energy over the compounds into which it could split, in meV per formula unit": {"r²SCAN+rVV10": 61.3, "PBEsol": 56.6, "LDA": 61.1, "HSE06": 59.2, "methods_agree_on_the_sign": "yes"}, "each_phase_in_r²SCAN+rVV10": {"perovskite": {"space_group": "P2_1/c", "a_b_c_A": [4.055, 4.055, 4.044], "volume_per_formula_unit_A3": 66.5, "mean_bond_A_and_coordination": {"Sr": [2.694, 8.6], "Ti": [1.978, 6.0], "Zr": [2.088, 6.0]}, "framework's_bonds": {"ideal": 48, "lost": 0, "new": 0}, "largest_shift_from_an_ideal_site_A": 0.45, "HSE06_gap_eV": 4.6}, "perovskite SrTiO₃": {"space_group": "Cc", "a_b_c_A": [3.899, 3.899, 3.894], "volume_per_formula_unit_A3": 59.2, "mean_bond_A_and_coordination": {"Sr": [2.743, 11.7], "Ti": [1.949, 5.9]}, "framework's_bonds": {"ideal": 24, "lost": 0, "new": 0}, "largest_shift_from_an_ideal_site_A": 0.13, "HSE06_gap_eV": 3.49}, "perovskite SrZrO₃": {"space_group": "Pnma", "a_b_c_A": [4.103, 4.103, 4.095], "volume_per_formula_unit_A3": 68.93, "mean_bond_A_and_coordination": {"Sr": [2.671, 7.8], "Zr": [2.097, 6.0]}, "framework's_bonds": {"ideal": 24, "lost": 0, "new": 0}, "largest_shift_from_an_ideal_site_A": 0.45, "HSE06_gap_eV": 5.35}}, "run_times": ["a search with the learned potential PET-MAD, 3 runs (20 to 40 atoms): 70 to 234 s each on 16 vCPUs (AMD EPYC).", "PBEsol relaxation in VASP, 4 runs (40 atoms): 270 to 787 s each on 32 vCPUs (AMD EPYC, Intel Xeon).", "PBEsol forces on displaced atoms in VASP, 4 runs (40 atoms): 1,052 to 1,978 s each on 32 vCPUs (AMD EPYC, Intel Xeon).", "r²SCAN+rVV10 relaxation in VASP (40 atoms): 1,203 s on 32 vCPUs (AMD EPYC).", "PBEsol permittivity and Born charges by perturbation theory in VASP, 2 runs (40 atoms): 1,462 to 2,286 s each on 32 vCPUs (AMD EPYC, Intel Xeon).", "r²SCAN+rVV10 forces on displaced atoms in VASP, 5 runs (40 atoms): 818 to 1,531 s each on 32 vCPUs (AMD EPYC, Intel Xeon).", "r²SCAN+rVV10 relaxation under constant forces in VASP (40 atoms): 1,282 s on 32 vCPUs (AMD EPYC).", "r²SCAN+rVV10 levels on a fine mesh in VASP (40 atoms): 978 s on 32 vCPUs (AMD EPYC).", "PBEsol relaxation under constant forces in VASP (40 atoms): 319 s on 32 vCPUs (AMD EPYC).", "PBEsol levels on a fine mesh in VASP, 2 runs (40 atoms): 698 to 1,264 s each on 32 vCPUs (AMD EPYC, Intel Xeon).", "LDA relaxation in VASP (40 atoms): 840 s on 32 vCPUs (Intel Xeon).", "LDA forces on displaced atoms in VASP, 3 runs (40 atoms): 159 to 1,342 s each on 32 vCPUs (AMD EPYC, Intel Xeon).", "LDA permittivity and Born charges by perturbation theory in VASP (40 atoms): 1,530 s on 32 vCPUs (AMD EPYC).", "LDA relaxation under constant forces in VASP (40 atoms): 298 s on 32 vCPUs (AMD EPYC).", "LDA levels on a fine mesh in VASP (40 atoms): 319 s on 32 vCPUs (Intel Xeon).", "HSE06 single point in VASP, 3 runs (20 to 40 atoms): 371 to 1,222 s each on 32 vCPUs (AMD EPYC).", "dielectric-dependent hybrid single point in VASP (40 atoms): 1,060 s on 32 vCPUs (Intel Xeon).", "PBEsol relaxation in VASP, 4 runs (20 atoms): 110 to 316 s each on 16 vCPUs (AMD EPYC).", "PBEsol forces on displaced atoms in VASP, 4 runs (20 atoms): 511 to 1,289 s each on 16 vCPUs (AMD EPYC, Intel Xeon).", "r²SCAN+rVV10 relaxation in VASP, 3 runs (20 atoms): 293 to 1,237 s each on 16 vCPUs (AMD EPYC).", "PBEsol permittivity and Born charges by perturbation theory in VASP, 2 runs (20 atoms): 721 to 1,308 s each on 16 vCPUs (AMD EPYC).", "r²SCAN+rVV10 forces on displaced atoms in VASP, 5 runs (20 atoms): 593 to 840 s each on 16 vCPUs (AMD EPYC, Intel Xeon).", "LDA relaxation in VASP, 2 runs (20 atoms): 265 to 856 s each on 16 vCPUs (AMD EPYC).", "LDA forces on displaced atoms in VASP, 4 runs (20 atoms): 135 to 689 s each on 16 vCPUs (AMD EPYC).", "PBEsol levels on a fine mesh in VASP, 2 runs (20 atoms): 176 to 223 s each on 16 vCPUs (AMD EPYC)."]}